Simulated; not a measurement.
{"formula": "CuFeSe4", "space_group": "P2_1/c", "property": "orbital make-up of the electronic states", "method": {"name": "r²SCAN, with Löwdin's projections of the states", "program": "our DFT code", "known_error": "In our tests on 61 crystals, our DFT code and VASP agreed within 0.05 eV on a centre and 1 point on a share nine times in ten, but another choice of orbitals often changes a share by 10 to 60% of itself, and typically moves a centre by 0.1 eV, or by 0.3 for an early metal's d and 0.7 for a metal's p."}, "notes": ["Our DFT code projects the states on free atoms' orbitals, made orthogonal by Löwdin's method, and our own script averages over energy, so counts and shares are approximate.", "A shell's centre is the mean energy of the middle 80% of its filled states, over all its element's atoms, and its marks are the means around their 10% and 90% points. Its count includes its share of the bonds, so a formally empty shell has one too.", "Energies are from the Fermi level, and states are counted down to −12 eV, or −17 for Se 4p. A shell may have gaps between its marks, so its centre is a mean and needn't be a level. Weight in a distant band can pull a mark far out, and the centre too.", "Densities of states are of both spins, and are converged to about 5%, except beside narrow peaks and in dips. Those at the Fermi level are averaged over about 0.1 eV, so beside a steep edge they take in its tail.", "The rest of the states lies in shells that aren't named, such as most elements' outer s, or in no orbital, as between the atoms. Most metals' empty p shells aren't projected on, so their neighbours' counts and shares take in part of that weight.", "These states are calculated without spin–orbit coupling, which would split Se 4p.", "The remaining notes are on the crystal's structure and ground state.", "Without a U, r²SCAN can turn an insulating sulfide or selenide with moments into a metal, as r²SCAN did GaV₄S₈ in our tests, though most such metals had no gap in HSE06 either.", "r²SCAN can give a metal moments that are too large, or that the real one lacks, and can choose the wrong order."], "values": {"filled_shells": {"Cu 3d": {"electrons_per_atom": 9.7, "centre_eV": -2.42, "lower_mark_eV": -3.7, "upper_mark_eV": -1.1}, "Fe 3d": {"electrons_per_atom": 6.4, "centre_eV": -3.22, "lower_mark_eV": -5.0, "upper_mark_eV": -0.6}, "Se 4p": {"electrons_per_atom": 4.4, "centre_eV": -3.87, "lower_mark_eV": -6.6, "upper_mark_eV": -1.0}}, "states_at_the_fermi_level_per_eV_per_atom": 0.48, "mean_states_per_eV_per_atom_in_ranges_from_the_fermi_level": {"−1.5 to 0 eV": 0.64, "−0.3 to 0 eV": 0.54, "0 to 0.3 eV": 0.34, "0 to 1.5 eV": 0.38}, "shares_at_the_fermi_level_percent": {"Se 4p": 45, "Fe 3d": 39, "Cu 3d": 13, "the rest": 4}, "states_at_the_fermi_level_per_eV_per_atom_of_its_element": {"Cu 3d": 0.36, "Fe 3d": 1.12, "Se 4p": 0.32}}, "structure": {"cell": {"a": 6.18, "b": 6.101, "c": 6.124, "beta": 90.17}, "sites": [["Cu", "2a", 0, 0, 0], ["Fe", "2d", 0.5, 0, 0.5], ["Se", "4e", 0.1117, 0.1106, 0.3891], ["Se", "4e", 0.3965, 0.6194, 0.383]], "relaxed_in": "r²SCAN", "starting_structure": "a guess, made by putting other elements into another crystal's structure, and relaxing or resizing it with learned potentials"}, "ground_state": {"method": "r²SCAN", "program": "our DFT code", "energy_above_hull_meV_per_atom": 52, "magnetic_order": "antiferromagnetic"}, "notes_on_the_results": {"notes": ["Within 1.5 eV of the Fermi level the density of states, per eV and atom and averaged over about 0.1 eV, is highest (0.96) at −1.00 eV. It stays above half of that from −1.18 to +0.03 eV. Within 1.5 eV of the Fermi level it is lowest (0.24) at +1.25 eV."]}, "run_times": {"this_property": ["Our DFT code, r²SCAN single point with density of states (12 atoms, 6×6×6 k-mesh, 11×11×11 k-mesh for the density of states, spin-polarised): 3.8 min on 16 vCPUs (AMD EPYC)."]}}